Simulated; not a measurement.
{"material": "P6₃/mmc Cr₂AlC(0001) on P-3m1 La₂O₂Se(01-11)", "family": "metals on semiconductors and insulators", "design": {"substrate": "La2O2Se", "film": "Cr2AlC", "fit": 1}, "method": "One abrupt interface between two stoichiometric slabs in vacuum, at 0 K, with the film strained to the substrate. Indices are on the axes of each space group's standard setting. Each crystal was relaxed beforehand in r²SCAN+rVV10 in VASP. The learned potential PET-MAD ranked its faces and endings, and with D3 chose the arrangement, and but for magnetic metals and some other magnets set the film's thinning and inner displacements and each slab's far face, which DFT holds as they are. r²SCAN+rVV10 in our DFT code (PAW, 480 eV, dipole correction) relaxed up to 6 Å on each side of the interface, and the same atoms of each slab alone, for up to three pairs of endings. The values are those of the pair with the highest work of separation less the cost of its two cuts, which is the potential's less what the bare slabs gain in DFT. Band edges are those of the unstrained bulk crystals in HSE06, plus any spin–orbit shift from r²SCAN in VASP, lined up by the atoms' potentials in each slab's middle, and followed to the interface along any field there.", "check_against_measurements": {"summary": "The barriers were compared with published measurements on 249 pairs, whatever face was measured and with a pair's two barriers related by its measured gap, and were 0.45 eV off for electrons and 0.53 for holes (root mean square), with the largest misses on wide gaps. Their differences between two substrates under one metal beat predicting none, though for electrons only narrowly without the gaps of over 5 eV, but those between two metals on one substrate didn't: they were 0.44 eV off against 0.38, though 70% of those measured at 0.2 eV or more had the right sign. The works were compared with those of 62 pairs, mostly from liquid drops on ceramics or glass and then raised by 28% (the median by which the solid metals' calculated surface energies exceed their liquids' measured surface tensions), and were 0.76 J/m² too high on average, most of all on nitrides, SiC and diamond, and their differences were worse than predicting none (1.04 against 0.54 J/m²). The dipole is unchecked. Where two metals' barriers were calculated to differ by 0.65 eV or more, the measured difference was typically a third of that, so a ranking of metals is the calculation's, and may not hold in real contacts. The 25 electron barriers that were calculated at 0.6 eV or less, with 1.5 eV or more for holes, were 0.5 eV too low on average. About a fifth of the library was added after this comparison: most of its magnets, ordered alloys and semimetals, every crystal of over 24 atoms, and those with Pr, Nd or a noble gas. Eleven electron barriers with those metals, seven of them Cr's, were then 0.77 eV off, or 0.43 without Cr on BN, which was 2.2 eV too low. Three more were stopped unfinished.", "properties": {"electron barrier": {"bar": "missed, with an error in a change of substrate of 0.63 eV, against a bar of 0.40 and 1.31 for predicting no change", "least_change_taken_as_resolved": "0.65 eV"}, "hole barrier": {"bar": "missed, with an error in a change of substrate of 0.80 eV, against a bar of 0.40 and 1.71 for predicting no change", "least_change_taken_as_resolved": "0.8 eV"}}, "failed": {"a barrier's change between two metals on one substrate": "an error of 0.44 eV, against a bar of 0.40 and 0.38 for predicting no change", "work of separation": "an error in a change of 1.04 J/m², against a bar of 0.45 and 0.54 for predicting no change"}}, "known_limit": "Against measurements of liquid metals on crystals with a gap, this method's works of separation did worse than predicting no change. They are those of ideal, clean faces, and can be many times the measured ones, above all on diamond, SiC and nitrides.", "warnings": ["Cr₂AlC is taken to have no magnetic order, and so has no spin here, whether or not r²SCAN would give it a moment.", "Nothing tests how far the two crystals would react in time, or whether this interface could be grown. Other faces, endings or oxygen contents can give very different values."], "substrate": {"formula": "La2O2Se", "space_group": "P-3m1", "lattice_lengths_A": [4.074, 4.074, 7.153], "face": "(01-11)", "cells_in_the_ending": 1, "outer_planes_before_relaxing": "O, La₂Se at 0.9 Å, O at 1.8 Å", "on_the_relaxed_bare_face": "each element's outermost atom lies at a depth of 0.0 Å for O, 0.5 Å for Se and 0.5 Å for La", "hse06_gap_eV": 3.26, "r2scan_rvv10_gap_without_spin_orbit_coupling_eV": 2.71, "spin_orbit_coupling_included": true, "bare_ionisation_energy_eV": 5.08, "bare_electron_affinity_eV": 1.82}, "film": {"formula": "Cr2AlC", "space_group": "P6_3/mmc", "lattice_lengths_A": [2.824, 2.824, 12.603], "face": "(0001)", "cells_in_the_ending": 1, "outer_planes_before_relaxing": "Cr, C at 1.1 Å, Cr at 2.1 Å", "on_the_relaxed_bare_face": "each element's outermost atom lies at a depth of 0.0 Å for Cr, 1.0 Å for C and 4.2 Å for Al", "note": "The lattice lengths are the unstrained crystal's, and the bare levels the strained film's.", "bare_work_function_eV": 4.71}, "fit": "14 cells of Cr₂AlC(0001) on 3 of La₂O₂Se(01-11), with [5-720] along [10-1-1], in 97.5 Å² and 202 atoms; the film is strained by +2.8% and −1.9% in the plane and −0.4% along its normal", "values": {"electron_barrier_eV": 0.67, "hole_barrier_eV": 2.59, "work_of_separation_J_per_m2": 1.71, "shortest_distance_across_A": 2.04, "interface_dipole_eV": 2.22}, "standard_errors": {}, "definitions": {"electron_barrier_eV": "The substrate's conduction edge less the Fermi level.", "hole_barrier_eV": "The Fermi level less the substrate's valence edge.", "work_of_separation_J_per_m2": "The energy to part the interface into two relaxed slabs, with the film still strained.", "shortest_distance_across_A": "The shortest distance between an atom of the substrate and one of the film.", "interface_dipole_eV": "How far joining raises the film's levels against the substrate's, from where a common vacuum level puts them."}, "search": ["the learned potential PET-MAD, with D3's dispersion, relaxed 32 placings of 2 pairs of endings, and has a work of separation of 1.68 J/m² for this one", "La₂O₂Se ends, before relaxing and in one cell of its face, in O, La₂Se at 0.9 Å, O at 1.8 Å", "Cr₂AlC ends, before relaxing and in one cell of its face, in Cr, C at 1.1 Å, Cr at 2.1 Å"], "other_endings": ["in the same DFT with Cr₂AlC ending in Al, Cr at 2.1 Å, which ranks 0.65 J/m² behind: electron barrier 0.99 eV, hole barrier 2.27 eV, dipole +1.73 eV and work of separation 1.01 J/m², with a bare work function of 4.53 eV for Cr₂AlC and Al–O nearest across (its joined cell's furthest atom, of O, moved 0.40 Å)"], "bonding": "shortest distance across 2.04 Å (Cr–O, the film's atom first); contacts within 1.17 times their covalent radii and 0.7 Å of both atoms' shortest: Cr–O 4.1 per nm² at 2.04–2.19 Å, Cr–Se 7.2 per nm² at 2.42–2.66 Å, Cr–La 8.2 per nm² at 2.71–3.73 Å", "structure": {"cell_A": [[6.111, 7.975, 0.0], [-6.111, 7.975, 0.0], [0.0, 0.0, 43.2]], "symbols": "O La Se La O O La Se La O O La Se La O O La Se La O O La Se La O O La Se La O O La Se La O O La Se La O O La Se La O O La Se La O O La Se La O O La Se La O O La Se La O O La Se La O O La Se La O O La Se La O O La Se La O O La Se La O Al Cr C Cr Al Cr C Cr Al Cr C Cr Al Cr C Cr Al Cr C Cr Al Cr C Cr Al Cr C Cr Al Cr C Cr Al Cr C Cr Al Cr C Cr Al Cr C Cr Al Cr C Cr Al Cr C Cr Al Cr C Cr Al Cr C Cr Al Cr C Cr Al Cr C Cr Al Cr C Cr Al Cr C Cr Al Cr C Cr Al Cr C Cr Al Cr C Cr Al Cr C Cr Al Cr C Cr Al Cr C Cr Al Cr C Cr Al Cr C Cr Al Cr C Cr", "substrate_atoms": 90, "positions_from_the_learned_potential_A": [[2.03, 11.28, 6.72], [-0.01, 10.21, 7.25], [-0.0, 15.73, 7.21], [-4.08, 5.4, 7.63], [-0.0, 12.36, 8.4], [-0.0, 9.69, 9.59], [2.03, 8.61, 10.34], [-4.08, 6.25, 10.54], [-0.0, 11.84, 10.7], [2.04, 10.76, 11.43], [2.04, 8.14, 12.75], [-4.07, 7.05, 13.53], [0.0, 12.66, 13.67], [2.04, 10.29, 13.82], [0.0, 9.2, 14.59], [-4.07, 6.58, 15.92], [0.0, 13.47, 16.69], [2.04, 11.1, 16.84], [-0.0, 8.73, 16.98], [0.0, 15.62, 17.76], [-0.01, 13.02, 19.08], [2.03, 11.94, 19.83], [0.0, 9.55, 20.02], [0.01, 15.18, 20.08], [-4.12, 6.14, 20.92], [2.05, 11.43, 22.21], [-0.06, 10.45, 22.94], [-2.02, 7.96, 23.22], [-4.02, 5.62, 23.3], [-0.05, 12.59, 23.82], [-2.04, 11.28, 6.72], [-4.08, 10.21, 7.25], [2.03, 7.75, 7.21], [4.07, 5.4, 7.63], [2.04, 4.38, 8.4], [-4.08, 9.69, 9.59], [-2.04, 8.61, 10.34], [4.07, 6.25, 10.54], [2.04, 3.86, 10.7], [-2.04, 10.76, 11.43], [-2.04, 8.14, 12.75], [4.07, 7.05, 13.53], [2.04, 4.68, 13.67], [-2.04, 10.29, 13.82], [-4.07, 9.2, 14.59], [4.07, 6.58, 15.92], [2.04, 5.49, 16.69], [-2.04, 11.1, 16.84], [-4.07, 8.73, 16.98], [2.04, 7.64, 17.76], [2.06, 5.04, 19.07], [-2.04, 11.95, 19.79], [-4.07, 9.54, 20.03], [2.04, 7.21, 20.07], [4.08, 6.21, 20.91], [-2.1, 11.51, 22.15], [-4.0, 10.4, 23.0], [0.01, 0.34, 23.9], [4.11, 5.66, 23.22], [2.17, 4.62, 24.24], [-0.0, 3.3, 6.72], [4.07, 10.21, 7.25], [-2.04, 7.75, 7.21], [-0.0, 5.4, 7.63], [-2.04, 4.38, 8.4], [4.07, 9.69, 9.59], [-0.0, 0.64, 10.34], [-0.0, 6.25, 10.54], [-2.04, 3.86, 10.7], [0.0, 2.79, 11.43], [-0.0, 0.16, 12.75], [0.0, 7.05, 13.53], [-2.04, 4.68, 13.67], [-0.0, 2.31, 13.82], [4.07, 9.2, 14.59], [-0.0, 6.58, 15.92], [-2.04, 5.49, 16.69], [0.0, 3.12, 16.84], [4.07, 8.73, 16.98], [-2.04, 7.64, 17.76], [-2.05, 5.03, 19.1], [0.01, 3.94, 19.79], [4.08, 9.55, 20.07], [-2.05, 7.19, 20.13], [0.04, 6.14, 20.81], [0.1, 3.45, 22.17], [4.07, 10.48, 22.98], [1.7, 8.09, 23.89], [0.04, 5.61, 23.12], [-1.9, 4.67, 23.83], [-3.89, 10.33, 36.48], [1.2, 3.67, 34.31], [2.8, 3.86, 33.26], [-3.88, 10.31, 32.18], [1.21, 3.65, 30.08], [-3.89, 10.26, 28.01], [2.83, 3.8, 27.04], [1.32, 3.75, 25.86], [-3.46, 7.48, 36.48], [-4.48, 8.8, 34.31], [-2.87, 8.98, 33.26], [-3.44, 7.46, 32.18], [-4.44, 8.78, 30.11], [-3.4, 7.49, 28.01], [-2.87, 8.98, 26.87], [-4.54, 8.77, 25.88], [-0.84, 6.34, 36.48], [-1.86, 7.66, 34.31], [-0.25, 7.84, 33.26], [-0.82, 6.32, 32.18], [-1.81, 7.64, 30.08], [-0.81, 6.31, 27.93], [-0.28, 7.86, 26.85], [-1.92, 7.69, 25.77], [-0.4, 3.49, 36.48], [-1.42, 4.81, 34.31], [0.19, 5.0, 33.26], [-0.39, 3.47, 32.18], [-1.38, 4.79, 30.07], [-0.38, 3.5, 27.91], [0.15, 5.02, 26.78], [-1.54, 4.79, 25.77], [0.03, 0.64, 36.48], [-0.98, 1.96, 34.31], [0.62, 2.15, 33.26], [0.05, 0.62, 32.18], [-0.95, 1.97, 30.09], [0.06, 0.66, 28.04], [0.64, 2.17, 26.88], [-0.94, 1.84, 25.86], [0.47, 13.74, 36.48], [-0.55, 15.06, 34.31], [-5.05, 7.27, 33.26], [0.49, 13.72, 32.18], [-0.52, 15.04, 30.1], [0.44, 13.71, 28.03], [-5.06, 7.3, 27.04], [-0.52, 15.09, 25.96], [-3.02, 4.63, 36.48], [-4.04, 5.95, 34.31], [-2.43, 6.14, 33.26], [-3.01, 4.61, 32.18], [-4.0, 5.93, 30.08], [-2.97, 4.61, 27.99], [-2.41, 6.16, 26.89], [-4.07, 5.99, 26.05], [3.53, 9.76, 36.48], [2.51, 11.08, 34.31], [-2.0, 3.29, 33.26], [3.54, 9.74, 32.18], [2.54, 11.07, 30.09], [3.57, 9.76, 28.02], [-1.97, 3.25, 26.87], [2.47, 11.09, 25.96], [3.96, 6.91, 36.48], [2.94, 8.23, 34.31], [4.55, 8.41, 33.26], [3.98, 6.89, 32.18], [2.98, 8.21, 30.1], [3.99, 6.87, 28.02], [4.55, 8.41, 26.99], [2.93, 8.25, 25.96], [-1.71, 12.04, 36.48], [3.38, 5.38, 34.31], [-1.12, 13.54, 33.26], [-1.7, 12.01, 32.18], [3.4, 5.35, 30.09], [-1.64, 12.0, 27.99], [-1.15, 13.52, 26.89], [3.26, 5.29, 25.96], [-1.28, 9.19, 36.48], [-2.29, 10.51, 34.31], [-0.69, 10.69, 33.26], [-1.26, 9.17, 32.18], [-2.25, 10.48, 30.08], [-1.24, 9.16, 27.94], [-0.65, 10.7, 26.85], [-2.29, 10.52, 25.93], [0.91, 10.9, 36.48], [-0.11, 12.22, 34.31], [1.5, 12.4, 33.26], [0.92, 10.88, 32.18], [-0.09, 12.2, 30.1], [0.89, 10.89, 28.01], [1.48, 12.41, 26.97], [-0.07, 12.28, 25.77], [1.34, 8.05, 36.48], [0.32, 9.37, 34.31], [1.93, 9.55, 33.26], [1.36, 8.03, 32.18], [0.35, 9.36, 30.09], [1.34, 8.04, 28.03], [1.94, 9.57, 27.0], [0.43, 9.35, 25.86], [1.78, 5.2, 36.48], [0.76, 6.52, 34.31], [2.37, 6.7, 33.26], [1.8, 5.18, 32.18], [0.78, 6.49, 30.08], [1.74, 5.17, 28.0], [2.38, 6.71, 26.99], [0.83, 6.63, 25.9]], "relaxed_positions_A": [[2.03, 11.28, 6.72], [-0.01, 10.21, 7.25], [-0.0, 15.73, 7.21], [-4.08, 5.4, 7.63], [-0.0, 12.36, 8.4], [-0.0, 9.69, 9.59], [2.03, 8.61, 10.34], [-4.08, 6.25, 10.54], [-0.0, 11.84, 10.7], [2.04, 10.76, 11.43], [2.04, 8.14, 12.75], [-4.07, 7.05, 13.53], [0.0, 12.66, 13.67], [2.04, 10.29, 13.82], [0.0, 9.2, 14.59], [-4.07, 6.58, 15.92], [0.0, 13.47, 16.69], [2.04, 11.1, 16.84], [0.0, 8.73, 16.98], [0.0, 15.62, 17.76], [-0.01, 13.02, 19.07], [2.03, 11.93, 19.88], [0.0, 9.55, 20.0], [0.01, 15.16, 20.11], [-4.13, 6.14, 20.93], [2.06, 11.44, 22.2], [-0.06, 10.46, 22.97], [-2.0, 7.97, 23.25], [-4.04, 5.66, 23.38], [-0.05, 12.6, 23.79], [-2.04, 11.28, 6.72], [-4.08, 10.21, 7.25], [2.03, 7.75, 7.21], [4.07, 5.4, 7.63], [2.04, 4.38, 8.4], [-4.08, 9.69, 9.59], [-2.04, 8.61, 10.34], [4.07, 6.25, 10.54], [2.04, 3.86, 10.7], [-2.04, 10.76, 11.43], [-2.04, 8.14, 12.75], [4.07, 7.05, 13.53], [2.04, 4.68, 13.67], [-2.04, 10.29, 13.82], [-4.07, 9.2, 14.59], [4.07, 6.58, 15.92], [2.04, 5.49, 16.69], [-2.04, 11.1, 16.84], [-4.07, 8.73, 16.98], [2.04, 7.64, 17.76], [2.06, 5.03, 19.05], [-2.05, 11.93, 19.83], [-4.08, 9.53, 20.02], [2.03, 7.19, 20.09], [4.07, 6.2, 20.89], [-2.11, 11.51, 22.14], [-4.01, 10.41, 23.07], [0.01, 0.3, 23.93], [4.11, 5.67, 23.27], [2.14, 4.63, 24.23], [-0.0, 3.3, 6.72], [4.07, 10.21, 7.25], [-2.04, 7.75, 7.21], [-0.0, 5.4, 7.63], [-2.04, 4.38, 8.4], [4.07, 9.69, 9.59], [-0.0, 0.64, 10.34], [-0.0, 6.25, 10.54], [-2.04, 3.86, 10.7], [0.0, 2.79, 11.43], [0.0, 0.16, 12.75], [0.0, 7.05, 13.53], [-2.04, 4.68, 13.67], [0.0, 2.31, 13.82], [4.07, 9.2, 14.59], [0.0, 6.58, 15.92], [-2.04, 5.49, 16.69], [0.0, 3.12, 16.84], [4.07, 8.73, 16.98], [-2.04, 7.64, 17.76], [-2.06, 5.02, 19.09], [0.01, 3.93, 19.83], [4.07, 9.53, 20.06], [-2.05, 7.19, 20.18], [0.04, 6.13, 20.81], [0.07, 3.44, 22.14], [4.06, 10.49, 23.05], [1.7, 8.05, 23.93], [0.02, 5.59, 23.18], [-1.93, 4.65, 23.84], [-3.89, 10.3, 36.49], [1.2, 3.65, 34.32], [2.8, 3.83, 33.27], [-3.88, 10.28, 32.19], [1.22, 3.61, 30.11], [-3.9, 10.26, 28.03], [2.83, 3.78, 27.03], [1.3, 3.72, 25.91], [-3.46, 7.45, 36.49], [-4.48, 8.77, 34.32], [-2.87, 8.96, 33.27], [-3.44, 7.43, 32.19], [-4.43, 8.75, 30.13], [-3.42, 7.46, 28.05], [-2.88, 8.94, 26.91], [-4.54, 8.72, 25.93], [-0.84, 6.31, 36.49], [-1.86, 7.64, 34.32], [-0.25, 7.82, 33.27], [-0.82, 6.29, 32.19], [-1.8, 7.61, 30.1], [-0.83, 6.29, 27.98], [-0.27, 7.82, 26.91], [-1.9, 7.64, 25.84], [-0.4, 3.47, 36.49], [-1.42, 4.79, 34.32], [0.19, 4.97, 33.27], [-0.39, 3.45, 32.19], [-1.37, 4.76, 30.1], [-0.39, 3.47, 27.94], [0.15, 4.99, 26.84], [-1.51, 4.76, 25.83], [0.03, 0.62, 36.49], [-0.98, 1.94, 34.32], [0.62, 2.12, 33.27], [0.05, 0.6, 32.19], [-0.94, 1.95, 30.12], [0.05, 0.63, 28.08], [0.65, 2.14, 26.91], [-0.91, 1.81, 25.89], [0.47, 13.72, 36.49], [-0.55, 15.04, 34.32], [-5.05, 7.25, 33.27], [0.49, 13.7, 32.19], [-0.52, 15.01, 30.13], [0.44, 13.68, 28.07], [-5.07, 7.26, 27.08], [-0.5, 15.05, 26.0], [-3.02, 4.61, 36.49], [-4.04, 5.93, 34.32], [-2.43, 6.11, 33.27], [-3.01, 4.58, 32.19], [-3.99, 5.89, 30.11], [-2.99, 4.58, 28.03], [-2.41, 6.12, 26.93], [-4.07, 5.94, 26.07], [3.53, 9.73, 36.49], [2.51, 11.05, 34.32], [-2.0, 3.26, 33.27], [3.54, 9.71, 32.19], [2.55, 11.03, 30.12], [3.58, 9.72, 28.04], [-1.96, 3.22, 26.87], [2.48, 11.05, 26.01], [3.96, 6.88, 36.49], [2.94, 8.2, 34.32], [4.55, 8.39, 33.27], [3.98, 6.86, 32.19], [2.99, 8.18, 30.12], [3.99, 6.84, 28.05], [4.57, 8.36, 27.0], [2.93, 8.2, 26.01], [-1.71, 12.01, 36.49], [3.38, 5.36, 34.32], [-1.12, 13.52, 33.27], [-1.7, 11.99, 32.19], [3.42, 5.31, 30.11], [-1.66, 11.98, 28.01], [-1.14, 13.49, 26.9], [3.27, 5.3, 25.99], [-1.28, 9.16, 36.49], [-2.29, 10.48, 34.32], [-0.69, 10.67, 33.27], [-1.26, 9.14, 32.19], [-2.25, 10.44, 30.1], [-1.24, 9.14, 27.97], [-0.63, 10.66, 26.87], [-2.27, 10.46, 25.97], [0.91, 10.87, 36.49], [-0.11, 12.19, 34.32], [1.49, 12.38, 33.27], [0.92, 10.85, 32.19], [-0.08, 12.16, 30.13], [0.89, 10.85, 28.05], [1.48, 12.37, 27.02], [-0.06, 12.23, 25.82], [1.34, 8.02, 36.49], [0.32, 9.34, 34.32], [1.93, 9.53, 33.27], [1.36, 8.0, 32.19], [0.35, 9.32, 30.12], [1.34, 8.01, 28.08], [1.96, 9.53, 27.05], [0.45, 9.3, 25.91], [1.78, 5.18, 36.49], [0.76, 6.5, 34.32], [2.37, 6.68, 33.27], [1.8, 5.15, 32.19], [0.79, 6.46, 30.12], [1.74, 5.14, 28.04], [2.38, 6.69, 27.05], [0.83, 6.58, 25.97]], "largest_force_eV_per_A": 0.03}, "run_times": ["structure search with the learned potential PET-MAD and D3 (202 atoms): 302 s on 16 vCPUs (AMD EPYC).", "r²SCAN+rVV10 potentials and edges of a bulk crystal in our DFT code (5 atoms): 5 s on 16 vCPUs (AMD EPYC).", "HSE06 band edges of a bulk crystal in our DFT code (5 atoms): 7 s on 16 vCPUs (AMD EPYC).", "r²SCAN+rVV10 relaxation of a slab in our DFT code, 5 runs (90 to 202 atoms): 84 to 963 s each on 16 vCPUs (Intel Xeon).", "r²SCAN+rVV10 single point of a slab in our DFT code, 5 runs (90 to 202 atoms): 55 to 858 s each on 16 vCPUs (Intel Xeon)."]}